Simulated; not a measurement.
{"series": "Wet etching by F⁻, with 3 further water molecules: GeH–GeH₃, with SiH₃ or GeH₃ on the centre", "what_changes": "the number of GeH₃ groups on the centre", "about": "These values are gathered from the members' own records, and the series may have further members that aren't given here. A pair of members is compared in the methods that have both. The methods disagree on it if two put it in opposite orders, each by more than any stated margin, and it's otherwise too close to tell if one is within that margin. Signs are counted likewise. A percentage is null where the mean size is within the margin. Agreement between methods doesn't show that they're right.", "quantities": [{"quantity": "the free-energy barrier at 25 °C, in kJ/mol, as the largest rise from the separate reactants, their complex or an intermediate", "methods_and_checks": ["Each cluster is a free molecule, whose name gives the bond that breaks after a dash, or as atoms 1 and 2 of its SMILES, and one step's rate isn't a film's etch rate. The functionals' values are def2-TZVPD single points by PySCF 2.15.1, in SMD water unless another continuum is named, on B3LYP-D4's structures, which a learned potential proposed, and with B3LYP-D4's vibrations. Any CCSD(T) is Psi4 1.11's DLPNO, with MP2's correction to the basis limit and ωB97M-V's solvation. The separate reactants are the cluster alone, and the etchant with its waters, each at 1 mol/L but for water, which is pure. Every method's barrier is along the path whose top is the lowest found by ωB97M-V, though it may start from a minimum beside that path, and every method's highest free energy is on that same path, which needn't be the lowest by the other methods. These calculations missed their check against measurements. ωB97M-V's barriers are 13 kJ/mol (17%) off on average for molecules in water, and order 49 of 53 clearly different pairs rightly, but its differences are about as far off as the measured ones are large. Against films' etch rates it's 27 kJ/mol (30%) off for Si, Ge and their compounds, and 44 (54%) too low for metals' oxides. It orders only 24 of 35 clear pairs of films rightly, and wrongly makes nitride faster than silica in dilute HF, and Ge slower than Si in H₂O₂."], "members": [{"member": "GeH(SiH₃)₂–GeH₃", "note": "Direct.", "ωB97M-V": 164.0, "PBE0-D3(BJ)": 169.7, "r²SCAN-D4": 155.1, "LC-ωPBE-D3(BJ)": 178.9, "ωB97M-V in C-PCM": 156.5}, {"member": "GeH(GeH₃)(SiH₃)–GeH₃", "note": "Direct.", "ωB97M-V": 163.4, "PBE0-D3(BJ)": 169.7, "r²SCAN-D4": 153.7, "LC-ωPBE-D3(BJ)": 178.3, "ωB97M-V in C-PCM": 159.7}, {"member": "GeH(GeH₃)₂–GeH₃", "note": "Direct.", "ωB97M-V": 159.7, "PBE0-D3(BJ)": 165.8, "r²SCAN-D4": 149.6, "LC-ωPBE-D3(BJ)": 174.2, "ωB97M-V in C-PCM": 154.7}], "agreement": {"margin": 4.0, "all methods": {"on_each_member's_sign": {"agree": 3, "disagree": 0}, "on_each_pair's_order": {"agree": 0, "disagree": 0, "too_close_to_tell": 3}}, "PBE0-D3(BJ) against ωB97M-V": {"on_each_member's_sign": {"agree": 3, "disagree": 0}, "on_each_pair's_order": {"agree": 0, "disagree": 0, "too_close_to_tell": 3}, "mean_difference": 6.03, "mean_absolute_difference_as_percent_of_the_mean_size": 3.7, "mean_absolute_difference_in_changes_between_members_as_percent_of_their_mean_size": null}, "r²SCAN-D4 against ωB97M-V": {"on_each_member's_sign": {"agree": 3, "disagree": 0}, "on_each_pair's_order": {"agree": 1, "disagree": 0, "too_close_to_tell": 2}, "mean_difference": -9.57, "mean_absolute_difference_as_percent_of_the_mean_size": 5.9, "mean_absolute_difference_in_changes_between_members_as_percent_of_their_mean_size": null}, "LC-ωPBE-D3(BJ) against ωB97M-V": {"on_each_member's_sign": {"agree": 3, "disagree": 0}, "on_each_pair's_order": {"agree": 1, "disagree": 0, "too_close_to_tell": 2}, "mean_difference": 14.8, "mean_absolute_difference_as_percent_of_the_mean_size": 9.1, "mean_absolute_difference_in_changes_between_members_as_percent_of_their_mean_size": null}, "ωB97M-V in C-PCM against ωB97M-V": {"on_each_member's_sign": {"agree": 3, "disagree": 0}, "on_each_pair's_order": {"agree": 0, "disagree": 0, "too_close_to_tell": 3}, "mean_difference": -5.4, "mean_absolute_difference_as_percent_of_the_mean_size": 3.3, "mean_absolute_difference_in_changes_between_members_as_percent_of_their_mean_size": null}}}, {"quantity": "the path's highest free energy above the separate reactants at 25 °C, in kJ/mol", "methods_and_checks": ["Each cluster is a free molecule, whose name gives the bond that breaks after a dash, or as atoms 1 and 2 of its SMILES, and one step's rate isn't a film's etch rate. The functionals' values are def2-TZVPD single points by PySCF 2.15.1, in SMD water unless another continuum is named, on B3LYP-D4's structures, which a learned potential proposed, and with B3LYP-D4's vibrations. Any CCSD(T) is Psi4 1.11's DLPNO, with MP2's correction to the basis limit and ωB97M-V's solvation. The separate reactants are the cluster alone, and the etchant with its waters, each at 1 mol/L but for water, which is pure. Every method's barrier is along the path whose top is the lowest found by ωB97M-V, though it may start from a minimum beside that path, and every method's highest free energy is on that same path, which needn't be the lowest by the other methods. These calculations missed their check against measurements. ωB97M-V's barriers are 13 kJ/mol (17%) off on average for molecules in water, and order 49 of 53 clearly different pairs rightly, but its differences are about as far off as the measured ones are large. Against films' etch rates it's 27 kJ/mol (30%) off for Si, Ge and their compounds, and 44 (54%) too low for metals' oxides. It orders only 24 of 35 clear pairs of films rightly, and wrongly makes nitride faster than silica in dilute HF, and Ge slower than Si in H₂O₂."], "members": [{"member": "GeH(SiH₃)₂–GeH₃", "ωB97M-V": 164.0, "PBE0-D3(BJ)": 169.7, "r²SCAN-D4": 155.1, "LC-ωPBE-D3(BJ)": 178.9, "ωB97M-V in C-PCM": 156.5}, {"member": "GeH(GeH₃)(SiH₃)–GeH₃", "ωB97M-V": 163.4, "PBE0-D3(BJ)": 169.7, "r²SCAN-D4": 153.7, "LC-ωPBE-D3(BJ)": 178.3, "ωB97M-V in C-PCM": 159.7}, {"member": "GeH(GeH₃)₂–GeH₃", "ωB97M-V": 159.7, "PBE0-D3(BJ)": 165.8, "r²SCAN-D4": 149.6, "LC-ωPBE-D3(BJ)": 174.2, "ωB97M-V in C-PCM": 154.7}], "agreement": {"margin": 4.0, "all methods": {"on_each_member's_sign": {"agree": 3, "disagree": 0}, "on_each_pair's_order": {"agree": 0, "disagree": 0, "too_close_to_tell": 3}}, "PBE0-D3(BJ) against ωB97M-V": {"on_each_member's_sign": {"agree": 3, "disagree": 0}, "on_each_pair's_order": {"agree": 0, "disagree": 0, "too_close_to_tell": 3}, "mean_difference": 6.03, "mean_absolute_difference_as_percent_of_the_mean_size": 3.7, "mean_absolute_difference_in_changes_between_members_as_percent_of_their_mean_size": null}, "r²SCAN-D4 against ωB97M-V": {"on_each_member's_sign": {"agree": 3, "disagree": 0}, "on_each_pair's_order": {"agree": 1, "disagree": 0, "too_close_to_tell": 2}, "mean_difference": -9.57, "mean_absolute_difference_as_percent_of_the_mean_size": 5.9, "mean_absolute_difference_in_changes_between_members_as_percent_of_their_mean_size": null}, "LC-ωPBE-D3(BJ) against ωB97M-V": {"on_each_member's_sign": {"agree": 3, "disagree": 0}, "on_each_pair's_order": {"agree": 1, "disagree": 0, "too_close_to_tell": 2}, "mean_difference": 14.8, "mean_absolute_difference_as_percent_of_the_mean_size": 9.1, "mean_absolute_difference_in_changes_between_members_as_percent_of_their_mean_size": null}, "ωB97M-V in C-PCM against ωB97M-V": {"on_each_member's_sign": {"agree": 3, "disagree": 0}, "on_each_pair's_order": {"agree": 0, "disagree": 0, "too_close_to_tell": 3}, "mean_difference": -5.4, "mean_absolute_difference_as_percent_of_the_mean_size": 3.3, "mean_absolute_difference_in_changes_between_members_as_percent_of_their_mean_size": null}}}]}